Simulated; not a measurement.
{"reaction": "RuCl4 + SiCl3 → RuCl3 + SiCl4", "what": "Abstraction in the gas: SiCl3 takes Cl from Ru.", "about": "One reaction of two uncharged molecules in the gas. The first is a precursor for atomic layer or chemical vapour deposition, a fragment of one or the product of its earlier exchanges, and the other a co-reactant, etchant, by-product or radical that it may meet. Such reactions run where doses overlap, and are only analogues of those on a surface. The reaction was listed by rule, so the same pair may react faster in another way, and its molecules may never have been made. Each is taken as a monomer, though some, such as BH3 and many of Al's, dimerise. Formulas show which atoms are joined, and no multiple bonds.", "method": {"program": "PySCF 2.15.1, in Gaussian basis sets with density fitting. Elements beyond Kr have scalar-relativistic core potentials, and lighter ones no relativity.", "search": "The learned potential OrbMol-v2 searched each molecule's shapes, conformers and spins. It sought the path from random guesses with the bonds half made, and by drawing the free molecules together, and followed each saddle down on both sides. Isomers of one complex are taken to interconvert freely.", "structures": "The lowest few forms of each molecule and the lowest path's saddles were relaxed in ωB97X-D3(BJ), in def2-TZVP with def2-SVP on C and H. So were that path's intermediates, and the reactants' complex and the deepest one where the potential binds them by over 34 kJ/mol, in one whole spin. That functional also gave the harmonic vibrations (by finite differences), the dipoles, the Mayer bond orders and the Hirshfeld charges, whose free atoms are spherical, spin-restricted Hartree–Fock ones.", "energies": "Single points on those structures in def2-TZVPD, with no counterpoise correction. ωB97M-V is the main method, and each molecule has the spin that is lowest in it. Open shells are unrestricted, and so is a singlet saddle, pair's complex or molecule with a partly filled d shell, where ωB97X-D3(BJ) finds that lower. Those states were tested for stability only in that functional, from which the others start. The d⁰ molecules of Cr, Ru and Os were tested too, unless a doubt says otherwise, but are taken as open shells only where all four functionals prefer that by 8 kJ/mol or more, since exact exchange favours it. Other singlet molecules are restricted and untested. r²SCAN has no exact exchange, and usually puts barriers too low. Spin–orbit coupling is left out, but for the levels of free O, OH and halogen atoms, which are from separate first-order PBE0 runs in our DFT code.", "CCSD(T)": "On restricted Hartree–Fock orbitals with a frozen core, in def2-TZVPP, plus MP2's change on going to def2-QZVPP. It isn't extrapolated to a complete basis. Transition metals' outer s and p shells, and the d shells of Ga to Br and In to I, are correlated in these valence bases with no counterpoise correction, which overbinds their saddles and complexes (by up to 26 kJ/mol, or 39%, in a few tests in MP2).", "thermal_terms": "Ideal gases at 1 bar, of rigid rotors with unscaled harmonic vibrations, each in one conformer. The entropy of modes under about 100 cm⁻¹ is damped by Grimme's formula. All the methods share these terms.", "rates": "Transition-state theory from the free reactants over each saddle, with Eckart's tunnelling. That is in series with their meeting, as hard spheres 5 Å across, and with the products' parting, by detailed balance with such a meeting (or for a single product, with its falling apart at kT/h). They're forward rates, in the limit of high pressure, with any complex in a steady state. An error of 10 kJ/mol changes one eightfold at 300 °C. The shared entropies' error can be tenfold too, and isn't in the spread."}, "known_errors": ["Against measurements on small molecules, ωB97M-V missed three of our five marks. Its reaction enthalpies are off by 7 kJ/mol on average (8%) in 27 cases with no transition metal, which passed, and by 20 (24%) in 14 with one, which missed. Its 16 rates of abstraction are off threefold on average, which passed. Its 12 other rates are off twentyfold, and their changes between like cases by 106%, which missed. The worst are its only two of transition metals: Ti(NMe2)4 with NH3 is ten million times too slow, for no known reason, and Fe(CO)4 with H2, which changes spin, 20,000 times too fast. Its 20 activation energies are off by 7 kJ/mol (42%), which missed. In that order CCSD(T), which lacks that Ti case, is off by 6%, 16%, elevenfold, eightfold and 21%. Four more cases have no calculated rate. Nearly all the rates are of silanes and germanes, and none is of Mo, W, Ru, Rh or Ir, nor of an exchange between centres, a silylation, an addition to an oxo or a transfer of O.", "In 47 random cases with a rate, most of them small, a separate search from other random starts gave one over ten times higher in 1 (2%), by 300,000 times, and over ten times lower in 2.", "DFT refines only the potential's lowest saddle for a stage, unless that fails. "], "molecules": {"RuCl4": {"spin": "singlet", "other_spins_over_it_kJ_mol": {"quintet": {"ωB97M-V": 25.2, "PW6B95-D3(BJ)": 20.9, "PBE0-D3(BJ)": 6.1, "r²SCAN-D4": -11.8}, "triplet": {"ωB97M-V": 33.0, "PW6B95-D3(BJ)": 28.4, "PBE0-D3(BJ)": 22.0, "r²SCAN-D4": 18.0}}, "reacting_bonds": ["Ru–Cl 2.16 Å, order 1.10"], "charges_e": ["Ru +0.51"], "dipole_D": 0.01, "symmetry_number": 12}, "SiCl3": {"spin": "doublet", "dipole_D": 0.59, "symmetry_number": 3}, "RuCl3": {"spin": "quartet", "charges_e": ["Ru +0.49"], "dipole_D": 0.7, "symmetry_number": 2}, "SiCl4": {"spin": "singlet", "reacting_bonds": ["Si–Cl 2.02 Å, order 1.25"], "charges_e": ["Si +0.34"], "dipole_D": 0.01, "symmetry_number": 12}}, "reaction_enthalpy_at_298_K_kJ_mol": {"ωB97M-V": -234.3, "PW6B95-D3(BJ)": -204.9, "PBE0-D3(BJ)": -208.1, "r²SCAN-D4": -191.8, "CCSD(T)": -229.4, "range": "42.5 kJ/mol, 20% of their mean size", "signs": "agree"}, "of_which_zero_point_kJ_mol": 1.9, "reaction_entropy_at_298_K_J_mol_K": 2.4, "ωB97M-V_reaction_free_energy_at_1_bar_kJ_mol": {"100 °C": -235.4, "200 °C": -236.0, "300 °C": -236.7, "400 °C": -237.3}, "paths": [{"whole_spin": "doublet", "tries": 64, "path": "The lowest found. A lower one may exist.", "stages": [{"no_barrier": "On the potential the free reactants can fall together into the products' complex with no barrier. ωB97X-D3(BJ) single points at 18 places on that approach, from +2 to -251 kJ/mol over those molecules in their lowest spins, show none over 4 kJ/mol, though one between two of them wouldn't show, and that functional and basis tend to bind more than ωB97M-V does."}], "lowest_complexes_found": [{"what": "the products' complex", "enthalpy_over_the_free_reactants_at_298_K_kJ_mol": {"ωB97M-V": -232.2, "PW6B95-D3(BJ)": -205.1, "PBE0-D3(BJ)": -196.3, "r²SCAN-D4": -164.8, "range": "67.4 kJ/mol, 34% of their mean size", "signs": "agree"}, "entropy_at_298_K_J_mol_K": -164.1, "parting": ["Ru–Cl 2.52 Å, order 0.37"], "forming": ["Si–Cl 2.06 Å, order 1.05"], "other_bonds_between_the_two": ["Ru–Cl 2.63 Å, order 0.28"], "charge_on_the_first_reactants_atoms_e": -0.29, "spin_on_them": 1.0}]}, {"whole_spin": "quartet", "tries": 64, "path": "The lowest found. A lower one may exist.", "stages": [{"no_barrier": "On the potential the free reactants can fall together into the products' complex with no barrier. ωB97X-D3(BJ) single points at 19 places on that approach, from -68 to -258 kJ/mol over those molecules in their lowest spins, show none over 4 kJ/mol, though one between two of them wouldn't show, and that functional and basis tend to bind more than ωB97M-V does."}]}], "rates": {"whole_spin": "doublet", "no_saddle": "The methods enter only by the reaction's free energy, so their agreement says nothing of the rate's error.", "°C": [100, 200, 300, 400], "log10_rate_constant_cm3_per_molecule_and_s": {"hard spheres": [-9.6, -9.6, -9.5, -9.5]}, "ωB97M-V_log10_chance_per_collision": [0.0, 0.0, 0.0, 0.0], "ωB97M-V_limited_at_300_°C_by": "the reactants' meeting, so this is only a ceiling, and the need to line up can make the real rate far lower"}, "doubts": ["Some of these results are doubtful; see the notes after them."], "notes_on_the_results": {"doubts": ["RuCl4 is lower as a quintet in r²SCAN-D4 (12 kJ/mol), but every method's values are for the singlet.", "The rate is the doublet path's, which the products in their lowest spins can reach only by a change of spin. That crossing wasn't calculated, and can make it far slower, unless they can first form in that spin at little cost."]}, "run_times": ["search over shapes, conformers and spins, with the learned potential OrbMol-v2, 4 runs (4 to 5 atoms): 10 to 31 s each on 4 vCPUs (AMD EPYC, Intel Xeon).", "ωB97X-D3(BJ) relaxations and vibrations, and single points in four functionals, in PySCF, 2 runs (4 to 5 atoms): 1,311 to 3,400 s each on 16 vCPUs (AMD EPYC).", "ωB97X-D3(BJ) relaxations and vibrations, and single points in four functionals, in PySCF (4 atoms): 217 s on 4 vCPUs (AMD EPYC).", "ωB97X-D3(BJ) relaxations and vibrations, and single points in four functionals, in PySCF (5 atoms): 105 s on 8 vCPUs (AMD EPYC).", "search for a reaction's path, with the learned potential OrbMol-v2, 2 runs (9 atoms): 118 to 120 s each on 16 vCPUs (AMD EPYC).", "ωB97X-D3(BJ) single points along a path, in PySCF, 2 runs (9 atoms): 3,054 to 3,274 s each on 16 vCPUs (AMD EPYC).", "ωB97X-D3(BJ) relaxation of a complex, its vibrations, and single points in four functionals, in PySCF (9 atoms): 3,034 s on 16 vCPUs (AMD EPYC).", "CCSD(T) in a triple-zeta basis, and MP2 in that and a quadruple-zeta one, in PySCF, 4 runs (4 to 5 atoms): 164 to 1,121 s each on 8 vCPUs (AMD EPYC, Intel Xeon)."]}